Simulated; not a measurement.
{"subject": "Diffusion of Ti along the (10-13)[1-210] symmetric tilt boundary of Ru (hcp)", "series": ["Solutes and the host's own atoms diffusing along the (10-13)[1-210] symmetric tilt boundary of Ru (hcp), in which the moving element changes", "Diffusion of Ti along grain boundaries of Ru (hcp), in which the boundary changes", "Diffusion of Ti along the (10-13)[1-210] symmetric tilt boundary of metals, in which the host changes"], "method": "Plane-wave PAW r²SCAN, at a cutoff of 450 eV, with no spin–orbit coupling, zero-point energy, tunnelling or entropy. The periodic cell has 132 sites and one defect, 8.1 Å from its images. Its size is fixed, as are the atoms at its second boundary, 13.5 Å away. The perfect crystal's cell has 96 sites, and meshes that are about as dense. A learned potential proposed the defect's forms and the hops between them, some of several atoms at once, within about 4.5 Å of the boundary. An optimiser of ours then relaxed on r²SCAN's forces the forms that might be lowest, and the forms and saddles of the lowest routes, aiming at 0.03 eV/Å, on 6 k-points and with a Gaussian smearing of 0.25 eV. Those runs had no spin. It passed by those of the host's hops that the potential, corrected by the case's DFT results, put about 0.3 eV or more under their route's top. Hops in which atoms pass from site to site in a ring round the cell were left out. Each relaxed hop was traced from end to end, in steps that move no atom by more than about 1 Å, so a short one may have no points but its ends and its top. No frequencies were calculated. Each energy is a single point on 30 k-points, with a search for lower electronic states, extrapolated from a smearing of 0.15 eV. There the program solves a few k-points and interpolates to the rest, and the search's trials take a coarser mesh. The other methods are such single points on r²SCAN's deciding structures, on 30 k-points, scaled to their own volume of Ru: PBEsol (360 eV, lengths × 0.9954) and RPBE (360 eV, lengths × 1.0116). Lengths, charges and moments are r²SCAN's. A route is a chain of hops that carries Ti on without end, at least partly along the named direction, and its migration barrier is its highest point over that defect's lowest form. A guest and its vacancy or extra atom travel together, within about half the cell's width, so routes on which they part are left out. Each activation energy counts from the lowest state in its own cell, so where the boundary binds the mover it can have a higher one than the crystal and still carry more. An activation energy adds the cost of forming that defect from the lowest state of Ti in the same cell, with the host's atoms taken from or given to the perfect crystal.", "known_errors": "In random cases without a gap, a second search, twice as hard and on another potential, changed the easiest direction's value by 0.03 eV on average (2% of the mean value), and by over 0.1 eV in 4 of 32, and the other direction's by 0.02 eV on average (1% of the mean value), and by over 0.1 eV in 3 of 32. In tests, mostly of metals' grain boundaries, a new search in a cell of about twice the area changed the easiest direction's value by 0.15 eV on average (8% of the mean value), and by over 0.1 eV in 7 of 12, and the other direction's by 0.13 eV on average (6% of the mean value), and by over 0.1 eV in 3 of 11. One ordered boundary or interface at 0 K isn't a real one, which is more disordered and has many routes.", "lab_check": "This sort missed its lab check, of activation energies in metals. Differences between guests in one metal were off by 0.41 eV, or 148% of their measured size. Differences between metals' self-diffusion were off by 0.50 eV, or 54% of their measured size. Most guests' measurements are of the triple product, which includes segregation, and were compared with the route's top over the guest in the perfect crystal. The median of three of our higher-energy boundaries stood for a polycrystal. Each was taken in its easiest direction, though a real polycrystal needs the harder ones too.", "clean_boundary": {"method": "r²SCAN", "crystal": "hcp", "disorientation_deg": 62.47, "energy_J_m2": 0.772, "excess_volume_A": 0.11, "work_of_separation_J_m2": 5.85, "roomiest_hole_radius_A": 2.06, "roomiest_hole_radius_in_the_bulk_A": 1.89, "repeat_in_coincidence_cells": 1, "found_by": "A search of 1,768 trials on interatomic potentials, ranked by the learned PET-MAD, varied the grains' slide, the boundary's number of atoms and its repeat, at the crystal's composition. r²SCAN relaxed the lowest candidates, and this is the lowest of those that ended soundly, or the simplest that ties with it."}, "in_the_perfect_crystal": [{"defect": "Ti on a site", "searched": {"PET-MAD": {"starts": 5, "forms": 1}, "r²SCAN": {"forms": 1}}, "forms": [{"form": "A", "Ti": {"neighbours_A": {"Ru": [2.66, 2.66, 2.66, 2.66, 2.66, 2.66, 2.72, 2.73, 2.73, 2.73, 2.73, 2.73]}, "next_atom_beyond_those_A": 3.77, "Voronoi_volume_A3": 13.8, "from_the_nearest_Ru_site_A": 0.0, "Bader_charge_e": 1.45}, "over_the_lowest_form_eV": {"r²SCAN": 0.0}}], "lowest_form_over_the_lowest_state_of_Ti_here_eV": {"r²SCAN": 0.0, "PBEsol": 0.0, "RPBE": 0.0}}, {"defect": "Ti in place of Ru, with one Ru vacancy", "searched": {"PET-MAD": {"starts": 40, "forms": 15, "paths": 51}, "r²SCAN": {"forms": 9, "paths": 2, "further_tops_looked_at": 6}}, "forms": [{"form": "A", "Ti": {"neighbours_A": {"Ru": [2.61, 2.61, 2.65, 2.65, 2.72, 2.72, 2.72, 2.75, 2.75, 2.78, 2.78]}, "next_atom_beyond_those_A": 3.67, "Voronoi_volume_A3": 15.2, "from_the_nearest_Ru_site_A": 0.13, "Bader_charge_e": 1.45}, "emptiest_Ru_site_before_it_was_emptied": {"neighbours_A": {"Ru": [2.64, 2.64, 2.64, 2.64, 2.64, 2.64, 2.7, 2.7, 2.7, 2.7, 2.7, 2.7]}, "next_atom_beyond_those_A": 3.78, "Voronoi_volume_A3": 13.5}, "nearest_atom_to_that_site_now_A": 2.51, "Ti_to_that_A": 2.51, "over_the_lowest_form_eV": {"r²SCAN": 0.0}}, {"form": "B", "Ti": {"neighbours_A": {"Ru": [2.62, 2.62, 2.65, 2.67, 2.67, 2.7, 2.71, 2.71, 2.76, 2.8, 2.87]}, "next_atom_beyond_those_A": 3.66, "Voronoi_volume_A3": 15.2, "from_the_nearest_Ru_site_A": 0.13, "Bader_charge_e": 1.44}, "emptiest_Ru_site_before_it_was_emptied": {"neighbours_A": {"Ru": [2.64, 2.64, 2.64, 2.64, 2.64, 2.64, 2.7, 2.7, 2.7, 2.7, 2.7, 2.7]}, "next_atom_beyond_those_A": 3.78, "Voronoi_volume_A3": 13.5}, "nearest_atom_to_that_site_now_A": 2.58, "Ti_to_that_A": 2.58, "over_the_lowest_form_eV": {"r²SCAN": 0.07}}, {"form": "C", "Ti": {"neighbours_A": {"Ru": [2.66, 2.66, 2.66, 2.66, 2.67, 2.67, 2.72, 2.72, 2.72, 2.72, 2.72, 2.73]}, "next_atom_beyond_those_A": 3.77, "Voronoi_volume_A3": 13.8, "from_the_nearest_Ru_site_A": 0.0, "Bader_charge_e": 1.46}, "emptiest_Ru_site_before_it_was_emptied": {"neighbours_A": {"Ru": [2.64, 2.64, 2.64, 2.64, 2.64, 2.64, 2.7, 2.7, 2.7, 2.7, 2.7, 2.7]}, "next_atom_beyond_those_A": 3.78, "Voronoi_volume_A3": 13.5}, "nearest_atom_to_that_site_now_A": 2.6, "Ti_to_that_A": 6.58, "over_the_lowest_form_eV": {"r²SCAN": 0.07}}, {"form": "D", "Ti": {"neighbours_A": {"Ru": [2.66, 2.66, 2.66, 2.66, 2.66, 2.66, 2.71, 2.71, 2.72, 2.72, 2.74, 2.74]}, "next_atom_beyond_those_A": 3.77, "Voronoi_volume_A3": 13.8, "from_the_nearest_Ru_site_A": 0.01, "Bader_charge_e": 1.45}, "emptiest_Ru_site_before_it_was_emptied": {"neighbours_A": {"Ru": [2.64, 2.64, 2.64, 2.64, 2.64, 2.64, 2.7, 2.7, 2.7, 2.7, 2.7, 2.7]}, "next_atom_beyond_those_A": 3.78, "Voronoi_volume_A3": 13.5}, "nearest_atom_to_that_site_now_A": 2.61, "Ti_to_that_A": 4.69, "over_the_lowest_form_eV": {"r²SCAN": 0.08}}], "lowest_form_over_the_lowest_state_of_Ti_here_eV": {"r²SCAN": 2.77, "PBEsol": 2.97, "RPBE": 2.6}, "main_hops": [{"hop": 1, "between_forms": ["A", "A"], "atoms_that_move_A": [["Ti", 2.38]], "Ti_at_the_top": {"neighbours_A": {"Ru": [2.43, 2.44, 2.44, 2.44]}, "next_atom_beyond_those_A": 2.99, "Voronoi_volume_A3": 17.2, "Bader_charge_e": 1.43}, "top_over_its_two_ends_eV": {"r²SCAN": [0.69, 0.69]}, "top_over_the_lowest_form_eV": {"r²SCAN": 0.69}}, {"hop": 2, "between_forms": ["A", "B"], "atoms_that_move_A": [["Ru", 2.65]], "Ru_at_the_top": {"neighbours_A": {"Ti": [2.38], "Ru": [2.44, 2.48, 2.5]}, "next_atom_beyond_those_A": 2.92, "Voronoi_volume_A3": 17.2, "Bader_charge_e": -0.14}, "top_over_its_two_ends_eV": {"r²SCAN": [2.29, 2.22]}, "top_over_the_lowest_form_eV": {"r²SCAN": 2.29}}], "lowest_route_in_any_direction": {"hops_in_a_repeat": 6, "repeat_A": 4.26, "highest_hop": 2, "migration_barrier_eV": {"r²SCAN": 2.29, "PBEsol": 2.35, "RPBE": 2.13}}}, {"defect": "Ti as an interstitial, or on a site beside an interstitial Ru atom", "not_calculated": "The learned potential put this defect's forms, and any routes that it found, over 1 eV above another's."}], "at_the_boundary": [{"defect": "Ti on a site", "searched": {"PET-MAD": {"starts": 24, "forms": 8}, "r²SCAN": {"forms": 4}}, "forms": [{"form": "A", "Ti": {"height_A": 0.0, "neighbours_A": {"Ru": [2.71, 2.71, 2.73, 2.73, 2.74, 2.74, 2.74, 2.74, 2.8, 2.8, 2.8, 2.8]}, "next_atom_beyond_those_A": 3.79, "Voronoi_volume_A3": 15.0, "from_the_nearest_Ru_site_A": 0.1, "Bader_charge_e": 1.47}, "over_the_lowest_form_eV": {"r²SCAN": 0.0}}], "lowest_form_over_the_lowest_state_of_Ti_here_eV": {"r²SCAN": 0.0, "PBEsol": 0.0, "RPBE": 0.0}}, {"defect": "Ti in place of Ru, with one Ru vacancy", "searched": {"PET-MAD": {"starts": 174, "forms": 149, "paths": 359}, "r²SCAN": {"forms": 16, "paths": 15, "further_tops_looked_at": 22}}, "forms": [{"form": "A", "Ti": {"height_A": 0.01, "neighbours_A": {"Ru": [2.39, 2.63, 2.63]}, "next_atom_beyond_those_A": 3.0, "Voronoi_volume_A3": 18.3, "from_the_nearest_Ru_site_A": 1.27, "Bader_charge_e": 1.48}, "emptiest_Ru_site_before_it_was_emptied": {"height_A": 1.26, "neighbours_A": {"Ru": [2.51, 2.6, 2.6, 2.6, 2.65, 2.65, 2.7, 2.7, 2.7, 2.7, 2.78]}, "next_atom_beyond_those_A": 3.69, "Voronoi_volume_A3": 13.8}, "nearest_atom_to_that_site_now_A": 1.29, "Ti_to_that_A": 1.29, "over_the_lowest_form_eV": {"r²SCAN": 0.0}}, {"form": "B", "Ti": {"height_A": 1.21, "neighbours_A": {"Ru": [2.47, 2.59, 2.63, 2.66, 2.67, 2.69, 2.72, 2.73, 2.78, 2.86]}, "next_atom_beyond_those_A": 3.54, "Voronoi_volume_A3": 15.5, "from_the_nearest_Ru_site_A": 0.09, "Bader_charge_e": 1.43}, "emptiest_Ru_site_before_it_was_emptied": {"height_A": 1.26, "neighbours_A": {"Ru": [2.51, 2.6, 2.6, 2.6, 2.65, 2.65, 2.7, 2.7, 2.7, 2.7, 2.78]}, "next_atom_beyond_those_A": 3.69, "Voronoi_volume_A3": 13.8}, "nearest_atom_to_that_site_now_A": 2.38, "Ti_to_that_A": 2.65, "over_the_lowest_form_eV": {"r²SCAN": 0.13}}, {"form": "C", "Ti": {"height_A": 1.21, "neighbours_A": {"Ru": [2.46, 2.6, 2.63, 2.65, 2.67, 2.68, 2.72, 2.72, 2.73, 2.75, 2.79]}, "next_atom_beyond_those_A": 3.55, "Voronoi_volume_A3": 14.1, "from_the_nearest_Ru_site_A": 0.1, "Bader_charge_e": 1.42}, "emptiest_Ru_site_before_it_was_emptied": {"height_A": 1.26, "neighbours_A": {"Ru": [2.51, 2.6, 2.6, 2.6, 2.65, 2.65, 2.7, 2.7, 2.7, 2.7, 2.78]}, "next_atom_beyond_those_A": 3.69, "Voronoi_volume_A3": 13.8}, "nearest_atom_to_that_site_now_A": 2.37, "Ti_to_that_A": 3.69, "over_the_lowest_form_eV": {"r²SCAN": 0.32}}, {"form": "D", "Ti": {"height_A": 0.0, "neighbours_A": {"Ru": [2.61, 2.61, 2.61, 2.62, 2.62, 2.62, 2.73, 2.73, 2.78, 2.78, 2.79]}, "next_atom_beyond_those_A": 3.66, "Voronoi_volume_A3": 14.7, "from_the_nearest_Ru_site_A": 0.08, "Bader_charge_e": 1.43}, "emptiest_Ru_site_before_it_was_emptied": {"height_A": 0.0, "neighbours_A": {"Ru": [2.63, 2.63, 2.64, 2.64, 2.64, 2.64, 2.7, 2.7, 2.7, 2.7, 2.7, 2.7]}, "next_atom_beyond_those_A": 3.77, "Voronoi_volume_A3": 13.4}, "nearest_atom_to_that_site_now_A": 2.54, "Ti_to_that_A": 2.66, "over_the_lowest_form_eV": {"r²SCAN": 0.56}}, {"form": "E", "Ti": {"height_A": 0.06, "neighbours_A": {"Ru": [2.67, 2.7, 2.72, 2.72, 2.73, 2.76, 2.77, 2.79, 2.81, 2.83, 2.86]}, "next_atom_beyond_those_A": 3.7, "Voronoi_volume_A3": 16.2, "from_the_nearest_Ru_site_A": 0.14, "Bader_charge_e": 1.46}, "emptiest_Ru_site_before_it_was_emptied": {"height_A": 2.32, "neighbours_A": {"Ru": [2.6, 2.65, 2.65, 2.67, 2.67, 2.69, 2.7, 2.7, 2.73, 2.73, 2.73, 2.73]}, "next_atom_beyond_those_A": 3.75, "Voronoi_volume_A3": 13.7}, "nearest_atom_to_that_site_now_A": 2.59, "Ti_to_that_A": 2.63, "over_the_lowest_form_eV": {"r²SCAN": 0.83}}, {"form": "F", "Ti": {"height_A": 0.09, "neighbours_A": {"Ru": [2.57, 2.58, 2.6, 2.64, 2.69, 2.71, 2.73, 2.8, 2.82, 2.83, 2.9]}, "next_atom_beyond_those_A": 3.59, "Voronoi_volume_A3": 15.6, "from_the_nearest_Ru_site_A": 0.2, "Bader_charge_e": 1.44}, "emptiest_Ru_site_before_it_was_emptied": {"height_A": 1.33, "neighbours_A": {"Ru": [2.6, 2.64, 2.64, 2.65, 2.65, 2.66, 2.7, 2.7, 2.71, 2.71, 2.78, 2.78]}, "next_atom_beyond_those_A": 3.75, "Voronoi_volume_A3": 13.7}, "nearest_atom_to_that_site_now_A": 2.44, "Ti_to_that_A": 2.44, "over_the_lowest_form_eV": {"r²SCAN": 1.1}}, {"form": "G", "Ti": {"height_A": 2.24, "neighbours_A": {"Ru": [2.56, 2.65, 2.68, 2.68, 2.72, 2.74, 2.75, 2.75, 2.76, 2.78, 2.78]}, "next_atom_beyond_those_A": 3.64, "Voronoi_volume_A3": 15.5, "from_the_nearest_Ru_site_A": 0.11, "Bader_charge_e": 1.44}, "emptiest_Ru_site_before_it_was_emptied": {"height_A": 0.0, "neighbours_A": {"Ru": [2.7, 2.7, 2.71, 2.71, 2.71, 2.71, 2.73, 2.73, 2.73, 2.73, 2.78, 2.78]}, "next_atom_beyond_those_A": 3.77, "Voronoi_volume_A3": 14.6}, "nearest_atom_to_that_site_now_A": 2.62, "Ti_to_that_A": 2.62, "over_the_lowest_form_eV": {"r²SCAN": 1.18}}], "lowest_form_over_the_lowest_state_of_Ti_here_eV": {"r²SCAN": 1.88, "PBEsol": 2.0, "RPBE": 1.75}, "main_hops": [{"hop": 1, "between_forms": ["A", "C"], "atoms_that_move_A": [["Ru", 2.69], ["Ti", 1.21]], "Ti_at_the_top": {"height_A": 1.12, "neighbours_A": {"Ru": [2.38, 2.63, 2.66, 2.67, 2.68, 2.69, 2.7, 2.72, 2.76, 2.8, 2.87]}, "next_atom_beyond_those_A": 3.56, "Voronoi_volume_A3": 14.4, "Bader_charge_e": 1.43}, "top_over_its_two_ends_eV": {"r²SCAN": [1.25, 0.92]}, "top_over_the_lowest_form_eV": {"r²SCAN": 1.25}}, {"hop": 2, "between_forms": ["B", "C"], "atoms_that_move_A": [["Ru", 2.24]], "Ru_at_the_top": {"height_A": 0.0, "neighbours_A": {"Ru": [2.43, 2.55, 2.6]}, "next_atom_beyond_those_A": 2.91, "Voronoi_volume_A3": 18.1, "Bader_charge_e": 0.05, "moment_muB": 1.01}, "top_over_its_two_ends_eV": {"r²SCAN": [1.19, 1.0]}, "top_over_the_lowest_form_eV": {"r²SCAN": 1.32}}, {"hop": 3, "between_forms": ["G", "E"], "atoms_that_move_A": [["Ti", 2.53]], "Ti_at_the_top": {"height_A": 1.25, "neighbours_A": {"Ru": [2.41, 2.42, 2.5, 2.51]}, "next_atom_beyond_those_A": 2.9, "Voronoi_volume_A3": 18.2, "Bader_charge_e": 1.41}, "top_over_its_two_ends_eV": {"r²SCAN": [0.66, 1.02]}, "top_over_the_lowest_form_eV": {"r²SCAN": 1.85}}, {"hop": 4, "between_forms": ["F", "D"], "atoms_that_move_A": [["Ru", 2.74]], "Ru_at_the_top": {"height_A": 0.63, "neighbours_A": {"Ru": [2.45, 2.47, 2.49], "Ti": [2.5]}, "next_atom_beyond_those_A": 2.88, "Voronoi_volume_A3": 17.2, "Bader_charge_e": -0.13}, "top_over_its_two_ends_eV": {"r²SCAN": [1.81, 2.35]}, "top_over_the_lowest_form_eV": {"r²SCAN": 2.91}}], "lowest_route_along_[1-210]": {"hops_in_a_repeat": 5, "repeat_A": {"[1-210]": 2.7, "[30-3-2]": 0.0}, "highest_hop": 2, "migration_barrier_eV": {"r²SCAN": 1.32, "PBEsol": 1.4, "RPBE": 1.26}}, "lowest_route_along_[30-3-2]": {"hops_in_a_repeat": 15, "repeat_A": {"[1-210]": 1.35, "[30-3-2]": 8.22}, "highest_hop": 4, "migration_barrier_eV": {"r²SCAN": 2.91, "PBEsol": 3.1, "RPBE": 2.76}}}, {"defect": "Ti as an interstitial, or on a site beside an interstitial Ru atom", "not_calculated": "The learned potential put this defect's forms, and any routes that it found, over 1 eV above another's."}], "result": {"in the perfect crystal": {"carried_in_r²SCAN_by": "Ti in place of Ru, with one Ru vacancy", "activation_energy_eV": {"r²SCAN": 5.06, "PBEsol": 5.33, "RPBE": 4.73}}, "along [1-210]": {"carried_in_r²SCAN_by": "Ti in place of Ru, with one Ru vacancy", "activation_energy_eV": {"r²SCAN": 3.2, "PBEsol": 3.4, "RPBE": 3.02}}, "along [30-3-2]": {"carried_in_r²SCAN_by": "Ti in place of Ru, with one Ru vacancy", "activation_energy_eV": {"r²SCAN": 4.79, "PBEsol": 5.1, "RPBE": 4.51}}, "segregation_energy_eV_negative_if_bound": {"r²SCAN": -0.43, "PBEsol": -0.44, "RPBE": -0.41}, "easiest_top_over_the_lowest_state_in_the_perfect_crystal_eV": {"r²SCAN": 2.77, "PBEsol": 2.96, "RPBE": 2.6}, "easiest_direction_less_the_perfect_crystal_eV": {"r²SCAN": -1.86, "PBEsol": -1.92, "RPBE": -1.71}, "agreement": "The methods agree on the sign. In r²SCAN, PBEsol and RPBE the activation energy is lower along the boundary. They span 0.21 eV, or 11% of the largest.", "with_the_segregation_energy_counted": {"about": "That difference plus the segregation energy is the change in the activation energy of the flux of Ti, while it's dilute and in equilibrium with the perfect crystal. A strongly bound one soon fills its sites, and then gains less.", "easiest_direction_less_the_perfect_crystal_eV": {"r²SCAN": -2.29, "PBEsol": -2.37, "RPBE": -2.12}, "agreement": "The methods agree on the sign. In r²SCAN, PBEsol and RPBE that flux has a lower activation energy along the boundary. They span 0.25 eV, or 11% of the largest."}, "log10_rates": {"about": "The common logarithm of (kT/h) exp(−E/kT), per second, with that activation energy as E. The prefactor is assumed, and entropies and correlation are left out, so it may be off by a few powers of ten.", "at_100_C": {"easiest direction": {"r²SCAN": -30.3, "PBEsol": -33.0, "RPBE": -27.9, "spread": 5.1}, "perfect crystal": {"r²SCAN": -55.4, "PBEsol": -59.1, "RPBE": -51.0, "spread": 8.1}}, "at_400_C": {"easiest direction": {"r²SCAN": -10.8, "PBEsol": -12.3, "RPBE": -9.5, "spread": 2.8}, "perfect crystal": {"r²SCAN": -24.7, "PBEsol": -26.8, "RPBE": -22.3, "spread": 4.5}}}}, "structures": {"of": "Ti in place of Ru, with one Ru vacancy, at the boundary, relaxed in r²SCAN", "cell_A": [[8.1123, 0.0, 0.0], [4.0562, 8.2173, 0.0], [0.0, 0.0, 26.9493]], "boundary_at_z_A": 13.47, "symbols": "Ru Ru Ru Ru Ru Ru Ru Ru Ru Ru Ru Ru Ru Ru Ru Ru Ru Ru Ru Ru Ru Ru Ru Ru Ru Ru Ru Ru Ru Ru Ru Ru Ru Ru Ru Ru Ru Ru Ru Ru Ru Ru Ru Ru Ru Ru Ru Ru Ru Ru Ru Ru Ru Ru Ru Ru Ru Ru Ru Ru Ru Ru Ru Ru Ru Ru Ru Ru Ru Ru Ru Ru Ru Ru Ru Ru Ru Ru Ru Ru Ru Ru Ru Ru Ru Ru Ru Ru Ru Ru Ru Ru Ru Ru Ru Ru Ru Ru Ru Ru Ru Ru Ru Ru Ru Ru Ru Ru Ru Ru Ru Ru Ru Ru Ru Ru Ru Ru Ru Ru Ru Ru Ru Ru Ru Ru Ru Ru Ru Ru Ti", "lowest_form_A": [[2.03, 3.55, 0.0], [-0.68, 7.32, 0.0], [2.03, 1.07, 1.26], [0.68, 5.48, 1.33], [0.68, 5.48, 25.62], [2.03, 1.07, 25.69], [4.73, 3.55, 0.0], [2.03, 7.32, 0.0], [4.73, 1.07, 1.26], [3.38, 5.48, 1.33], [3.38, 5.48, 25.62], [4.73, 1.07, 25.69], [7.44, 3.55, 0.0], [4.73, 7.32, 0.0], [7.44, 1.07, 1.26], [6.08, 5.48, 1.33], [6.08, 5.48, 25.62], [7.44, 1.07, 25.69], [0.68, 3.08, 2.33], [-0.68, 7.54, 2.63], [-0.68, 5.1, 3.58], [2.03, 1.34, 3.85], [0.67, 7.1, 4.83], [0.68, 3.34, 5.01], [0.68, 0.89, 6.06], [-0.68, 5.32, 6.25], [2.03, 2.9, 7.26], [0.67, 7.33, 7.47], [0.67, 4.89, 8.5], [0.69, 1.12, 8.68], [-0.68, 6.92, 9.72], [2.02, 3.13, 9.91], [2.05, 0.66, 10.88], [0.67, 5.15, 11.18], [0.68, 2.71, 12.13], [-0.68, 4.52, 13.47], [2.01, 0.93, 13.48], [0.68, 2.71, 14.82], [0.67, 5.15, 15.77], [2.05, 0.66, 16.07], [2.02, 3.13, 17.04], [-0.68, 6.92, 17.23], [0.68, 1.12, 18.27], [0.67, 4.88, 18.45], [0.67, 7.33, 19.48], [2.03, 2.9, 19.69], [-0.68, 5.33, 20.7], [0.68, 0.89, 20.89], [0.68, 3.34, 21.94], [0.68, 7.1, 22.12], [2.03, 1.34, 23.1], [-0.68, 5.1, 23.37], [-0.68, 7.54, 24.32], [0.68, 3.08, 24.62], [3.38, 3.08, 2.33], [2.03, 7.54, 2.62], [2.03, 5.1, 3.58], [4.73, 1.34, 3.85], [3.38, 7.1, 4.83], [3.38, 3.33, 5.02], [3.38, 0.89, 6.05], [2.03, 5.33, 6.24], [4.73, 2.9, 7.26], [3.38, 7.32, 7.46], [3.38, 4.88, 8.5], [3.38, 1.12, 8.68], [2.02, 6.88, 9.65], [4.74, 3.13, 9.91], [4.71, 0.66, 10.88], [3.38, 5.13, 11.16], [3.38, 2.72, 12.15], [2.04, 7.14, 12.22], [2.0, 4.68, 13.48], [4.74, 0.93, 13.47], [2.04, 7.14, 14.73], [3.38, 2.72, 14.8], [3.38, 5.13, 15.78], [4.71, 0.66, 16.08], [4.74, 3.13, 17.04], [2.02, 6.88, 17.3], [3.38, 1.12, 18.27], [3.38, 4.88, 18.45], [3.38, 7.32, 19.48], [4.73, 2.9, 19.69], [2.02, 5.34, 20.71], [3.38, 0.89, 20.9], [3.38, 3.33, 21.92], [3.38, 7.1, 22.12], [4.73, 1.34, 23.1], [2.03, 5.1, 23.37], [2.03, 7.54, 24.32], [3.38, 3.08, 24.62], [6.08, 3.08, 2.33], [4.73, 7.54, 2.62], [4.73, 5.1, 3.58], [7.44, 1.34, 3.85], [6.08, 7.1, 4.83], [6.08, 3.34, 5.01], [6.08, 0.89, 6.06], [4.73, 5.34, 6.24], [7.44, 2.89, 7.26], [6.1, 7.33, 7.47], [6.09, 4.89, 8.49], [6.08, 1.12, 8.68], [4.74, 6.88, 9.65], [7.44, 3.12, 9.91], [7.44, 0.68, 10.86], [6.1, 5.15, 11.18], [6.08, 2.71, 12.13], [4.72, 7.14, 12.22], [4.76, 4.68, 13.48], [7.44, 0.89, 13.48], [4.72, 7.14, 14.73], [6.08, 2.71, 14.82], [6.09, 5.15, 15.77], [7.44, 0.68, 16.09], [7.44, 3.12, 17.04], [4.74, 6.88, 17.3], [6.08, 1.12, 18.27], [6.09, 4.88, 18.45], [6.09, 7.33, 19.48], [7.44, 2.89, 19.69], [4.73, 5.34, 20.71], [6.08, 0.89, 20.89], [6.08, 3.34, 21.94], [6.08, 7.1, 22.12], [7.44, 1.34, 23.1], [4.73, 5.1, 23.37], [4.73, 7.54, 24.32], [6.08, 3.08, 24.62], [-0.67, 6.9, 13.47]], "top_of_the_easiest_route_A": [[2.03, 3.55, 0.0], [-0.68, 7.32, 0.0], [2.03, 1.07, 1.26], [0.68, 5.48, 1.33], [0.68, 5.48, 25.62], [2.03, 1.07, 25.69], [4.73, 3.55, 0.0], [2.03, 7.32, 0.0], [4.73, 1.07, 1.26], [3.38, 5.48, 1.33], [3.38, 5.48, 25.62], [4.73, 1.07, 25.69], [7.44, 3.55, 0.0], [4.73, 7.32, 0.0], [7.44, 1.07, 1.26], [6.08, 5.48, 1.33], [6.08, 5.48, 25.62], [7.44, 1.07, 25.69], [0.67, 3.08, 2.33], [-0.68, 7.54, 2.62], [-0.68, 5.1, 3.58], [2.03, 1.34, 3.85], [0.67, 7.1, 4.83], [0.67, 3.34, 5.01], [0.67, 0.88, 6.06], [-0.68, 5.34, 6.24], [2.02, 2.89, 7.26], [0.69, 7.33, 7.47], [0.67, 4.89, 8.5], [0.67, 1.12, 8.67], [-0.67, 6.9, 9.68], [2.02, 3.12, 9.89], [2.0, 0.68, 10.87], [0.72, 5.15, 11.2], [0.67, 2.7, 12.15], [-0.66, 4.65, 13.51], [2.02, 0.92, 13.49], [-0.65, 7.12, 14.72], [0.68, 2.7, 14.81], [0.7, 5.14, 15.76], [2.04, 0.67, 16.08], [2.04, 3.12, 17.05], [-0.66, 6.89, 17.29], [0.68, 1.12, 18.27], [0.68, 4.88, 18.45], [0.69, 7.32, 19.48], [2.03, 2.89, 19.69], [-0.67, 5.33, 20.71], [0.68, 0.89, 20.89], [0.68, 3.34, 21.94], [0.68, 7.1, 22.12], [2.03, 1.34, 23.1], [-0.68, 5.1, 23.37], [-0.68, 7.54, 24.32], [0.68, 3.08, 24.62], [3.38, 3.08, 2.33], [2.03, 7.54, 2.62], [2.03, 5.1, 3.58], [4.73, 1.34, 3.85], [3.38, 7.1, 4.83], [3.38, 3.34, 5.02], [3.38, 0.89, 6.07], [2.02, 5.33, 6.25], [4.72, 2.9, 7.26], [3.37, 7.33, 7.48], [3.37, 4.88, 8.5], [3.38, 1.12, 8.7], [2.01, 6.92, 9.72], [4.71, 3.14, 9.91], [4.76, 0.67, 10.88], [3.37, 5.13, 11.18], [3.38, 2.69, 12.14], [2.03, 4.53, 13.47], [4.74, 0.95, 13.49], [1.97, 6.96, 13.47], [3.38, 2.71, 14.81], [3.37, 5.15, 15.76], [4.77, 0.66, 16.08], [4.72, 3.14, 17.04], [2.04, 6.92, 17.24], [3.39, 1.12, 18.27], [3.38, 4.89, 18.45], [3.38, 7.33, 19.48], [4.74, 2.9, 19.69], [2.03, 5.33, 20.7], [3.38, 0.88, 20.89], [3.38, 3.34, 21.94], [3.38, 7.1, 22.12], [4.74, 1.34, 23.1], [2.03, 5.1, 23.37], [2.03, 7.54, 24.32], [3.38, 3.08, 24.62], [6.08, 3.08, 2.33], [4.73, 7.54, 2.62], [4.73, 5.1, 3.58], [7.43, 1.34, 3.85], [6.08, 7.1, 4.83], [6.08, 3.34, 5.02], [6.08, 0.89, 6.06], [4.73, 5.34, 6.24], [7.43, 2.91, 7.26], [6.08, 7.33, 7.46], [6.08, 4.89, 8.49], [6.08, 1.12, 8.67], [4.72, 6.88, 9.67], [7.44, 3.15, 9.91], [7.4, 0.68, 10.86], [6.06, 5.12, 11.16], [6.08, 2.72, 12.15], [4.6, 7.13, 12.22], [4.72, 4.67, 13.47], [7.44, 0.92, 13.48], [4.78, 7.12, 14.69], [6.08, 2.72, 14.81], [6.09, 5.12, 15.78], [7.43, 0.65, 16.08], [7.46, 3.13, 17.03], [4.73, 6.88, 17.29], [6.09, 1.12, 18.26], [6.09, 4.88, 18.45], [6.09, 7.32, 19.48], [7.44, 2.9, 19.69], [4.73, 5.33, 20.71], [6.09, 0.89, 20.9], [6.09, 3.33, 21.93], [6.09, 7.1, 22.11], [7.44, 1.34, 23.1], [4.73, 5.1, 23.37], [4.73, 7.54, 24.32], [6.08, 3.08, 24.62], [-0.73, 7.09, 12.26]]}, "run_times": ["search for forms and paths on the learned potential PET-MAD, 15 runs (95 to 132 atoms): 2 to 3,744 s each on 8 vCPUs (AMD EPYC, Intel Xeon).", "search for forms and paths on the learned potential PET-MAD, 2 runs (131 to 133 atoms): 1,067 to 4,385 s each on 16 vCPUs (AMD EPYC).", "force constants on the learned potential PET-MAD, from which DFT's optimiser starts, 12 runs (131 to 132 atoms): 42 to 208 s each on 8 vCPUs (AMD EPYC, Intel Xeon).", "r²SCAN relaxations of forms, paths and saddles in the DFT code, 13 runs (131 to 132 atoms): 24 to 133 s each on one H100.", "r²SCAN single point, with a search for lower electronic states, in the DFT code, 12 runs (131 to 132 atoms): 48 to 76 s each on one H100.", "PBEsol stresses of the perfect crystal, for its lattice, in the DFT code (2 atoms): 13 s on 16 vCPUs (AMD EPYC).", "PBEsol single point, with a search for lower electronic states, in the DFT code, 4 runs (131 to 132 atoms): 23 to 30 s each on one H100.", "RPBE stresses of the perfect crystal, for its lattice, in the DFT code (2 atoms): 13 s on 16 vCPUs (AMD EPYC).", "RPBE single point, with a search for lower electronic states, in the DFT code, 4 runs (131 to 132 atoms): 23 to 35 s each on one H100.", "r²SCAN single point, with a search for lower electronic states, in the DFT code (132 atoms): 51 s on one H200.", "PBEsol single point, with a search for lower electronic states, in the DFT code (132 atoms): 24 s on one H200.", "RPBE single point, with a search for lower electronic states, in the DFT code (132 atoms): 26 s on one H200.", "r²SCAN relaxations of forms, paths and saddles in the DFT code, 9 runs (95 to 96 atoms): 154 to 900 s each on 8 vCPUs (AMD EPYC).", "r²SCAN single point, with a search for lower electronic states, in the DFT code, 8 runs (95 to 96 atoms): 522 to 679 s each on 8 vCPUs (AMD EPYC).", "PBEsol single point, with a search for lower electronic states, in the DFT code, 4 runs (95 to 96 atoms): 238 to 292 s each on 8 vCPUs (AMD EPYC).", "RPBE single point, with a search for lower electronic states, in the DFT code, 4 runs (95 to 96 atoms): 251 to 328 s each on 8 vCPUs (AMD EPYC)."]}